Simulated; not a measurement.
{"subject": "Diffusion of W's own atoms along the coincidence interface of W(110) with N-terminated TiN(111)", "series": ["Solutes and the host's own atoms diffusing along the coincidence interface of W(110) with N-terminated TiN(111), in which the moving element changes", "Diffusion of the host's own atoms along interfaces of W (bcc), in which the liner or cap changes"], "method": "Plane-wave PAW r²SCAN, at a cutoff of 510 eV, with no spin–orbit coupling, zero-point energy, tunnelling or entropy. The periodic cell has 174 sites and one defect, 7.8 Å from its images. Its size is fixed, as are the atoms at its second interface, 12.5 Å away through the W and 8.9 Å on the other side. The perfect crystal's cell has 128 sites, and meshes that are about as dense. A learned potential proposed the defect's forms and the hops between them, some of several atoms at once, from 4.5 Å into the W, where heights are negative, to 1.0 Å beyond the interface. An optimiser of ours then relaxed on r²SCAN's forces the forms that might be lowest, and the forms and saddles of the lowest routes, aiming at 0.03 eV/Å, on 4 k-points and with a Gaussian smearing of 0.25 eV. Those runs had no spin. For some lesser hop it found only a path that stays under the route's top, and no saddle. Hops in which atoms pass from site to site in a ring round the cell were left out. Each relaxed hop was traced from end to end, in steps that move no atom by more than about 1 Å, so a short one may have no points but its ends and its top. No frequencies were calculated. Each energy is a single point on 28 k-points, with a search for lower electronic states, extrapolated from a smearing of 0.15 eV. There the program solves a few k-points and interpolates to the rest, and the search's trials take a coarser mesh. The other methods are such single points on r²SCAN's deciding structures, on 28 k-points, scaled to their own volume of W: PBEsol (480 eV, lengths × 0.9952) and RPBE (480 eV, lengths × 1.0091). Lengths, charges and moments are r²SCAN's. A route is a chain of hops that carries the defect on without end, at least partly along the named direction, and its migration barrier is its highest point over that defect's lowest form. An activation energy adds the cost of forming that defect, with the host's atoms taken from or given to the perfect crystal.", "known_errors": "In random cases without a gap, a second search, twice as hard and on another potential, changed the easiest direction's value by 0.03 eV on average (2% of the mean value), and by over 0.1 eV in 4 of 32, and the other direction's by 0.02 eV on average (1% of the mean value), and by over 0.1 eV in 3 of 32. In tests, mostly of metals' grain boundaries, a new search in a cell of about twice the area changed the easiest direction's value by 0.15 eV on average (8% of the mean value), and by over 0.1 eV in 7 of 12, and the other direction's by 0.13 eV on average (6% of the mean value), and by over 0.1 eV in 3 of 11. One ordered boundary or interface at 0 K isn't a real one, which is more disordered and has many routes.", "lab_check": "This sort missed its lab check, of activation energies along wires' interfaces. Differences between liners or caps were off by 0.39 eV, or 128% of their measured size. Real liners and caps are often amorphous, and ours are crystals.", "clean_interface": {"method": "r²SCAN", "surface_cells_of_wire_and_partner": [14, 13], "angle_between_their_shortest_lattice_vectors_deg": 0.8, "wire_strain_percent": 0, "partner_principal_strains_percent": [0.8, -2.2], "wire_thickness_A": 12.5, "partner_thickness_A": 8.9, "wire_atoms_in_a_full_layer": 14, "wire_atoms_added_at_the_interface": -1, "wires_outer_layers": [{"atoms": 13, "spacing_from_the_partners_first_layer_A": 1.28}], "pairs_across_the_interface": {"W-N": {"shortest_A": 2.06, "within_2.8_A": {"pairs_per_nm2": 39.2, "mean_A": 2.14}}, "W-Ti": {"shortest_A": 2.92, "within_3.86_A": {"pairs_per_nm2": 39.2, "mean_A": 3.08}}}, "work_of_separation_J_m2": 4.9, "parted_face": "The faces keep the interface's own arrangement or number of atoms, so they aren't both perfect.", "work_of_adhesion_against_a_perfect_face_J_m2": 4.57, "work_of_parting_one_layer_within_the_wire_J_m2": 6.65, "found_by": "learned potentials' searches over translations and the number of the wire's atoms, with the lowest forms relaxed in r²SCAN. The orientation and termination were chosen, and the interface was kept sharp."}, "doubts": ["Some of these results are doubtful; see the notes after them."], "in_the_perfect_crystal": [{"defect": "the W vacancy", "searched": {"PET-MAD": {"starts": 5, "forms": 1, "paths": 2}, "r²SCAN": {"forms": 1, "paths": 1}}, "forms": [{"form": "A", "emptiest_W_site_before_it_was_emptied": {"neighbours_A": {"W": [2.74, 2.74, 2.74, 2.74, 2.74, 2.74, 2.74, 2.74, 3.17, 3.17, 3.17, 3.17, 3.17, 3.17]}, "next_atom_beyond_those_A": 4.48, "Voronoi_volume_A3": 15.9}, "nearest_atom_to_that_site_now_A": 2.72, "over_the_lowest_form_eV": {"r²SCAN": 0.0}}], "formation_energy_eV": {"r²SCAN": 3.56, "PBEsol": 3.39, "RPBE": 3.18}, "main_hops": [{"hop": 1, "between_forms": ["A", "A"], "atoms_that_move_A": [["W", 2.7]], "W_at_the_top": {"neighbours_A": {"W": [2.67, 2.67, 2.67, 2.68, 2.68, 2.68]}, "next_atom_beyond_those_A": 3.37, "Voronoi_volume_A3": 19.6, "Bader_charge_e": 0.11}, "top_over_its_two_ends_eV": {"r²SCAN": [1.92, 1.92]}, "top_over_the_lowest_form_eV": {"r²SCAN": 1.92}}], "lowest_route_in_any_direction": {"hops_in_a_repeat": 1, "repeat_A": 2.74, "highest_hop": 1, "migration_barrier_eV": {"r²SCAN": 1.92, "PBEsol": 1.76, "RPBE": 1.69}}}, {"defect": "the W interstitial", "searched": {"PET-MAD": {"starts": 35, "forms": 3, "paths": 283}, "r²SCAN": {"forms": 3, "paths": 1, "further_tops_looked_at": 3}}, "forms": [{"form": "A", "W_atom_farthest_off_a_site": {"neighbours_A": {"W": [2.24, 2.29, 2.51, 2.64, 2.64, 2.77, 2.77]}, "next_atom_beyond_those_A": 3.02, "Voronoi_volume_A3": 14.1, "from_the_nearest_W_site_A": 1.12, "Bader_charge_e": -0.31}, "host_atoms_well_off_their_sites": 2, "over_the_lowest_form_eV": {"r²SCAN": 0.0}}, {"form": "B", "W_atom_farthest_off_a_site": {"neighbours_A": {"W": [2.23, 2.29, 2.51, 2.63, 2.64, 2.77, 2.78]}, "next_atom_beyond_those_A": 3.04, "Voronoi_volume_A3": 14.1, "from_the_nearest_W_site_A": 1.12, "Bader_charge_e": -0.31}, "host_atoms_well_off_their_sites": 2, "over_the_lowest_form_eV": {"r²SCAN": 0.0}}, {"form": "C", "W_atom_farthest_off_a_site": {"neighbours_A": {"W": [2.23, 2.29, 2.51, 2.63, 2.64, 2.76, 2.77]}, "next_atom_beyond_those_A": 3.02, "Voronoi_volume_A3": 14.1, "from_the_nearest_W_site_A": 1.12, "Bader_charge_e": -0.31}, "host_atoms_well_off_their_sites": 2, "over_the_lowest_form_eV": {"r²SCAN": 0.0}}], "formation_energy_eV": {"r²SCAN": 11.03, "PBEsol": 10.66, "RPBE": 10.24}, "main_hops": [{"hop": 1, "between_forms": ["C", "C"], "atoms_that_move_A": [["W", 1.17], ["W", 1.17], ["W", 0.89], ["W", 0.89]], "W_at_the_top": {"neighbours_A": {"W": [2.27, 2.27, 2.57, 2.57, 2.69, 2.71, 2.84, 2.84]}, "next_atom_beyond_those_A": 3.3, "Voronoi_volume_A3": 14.1, "Bader_charge_e": -0.35}, "top_over_its_two_ends_eV": {"r²SCAN": [0.07, 0.07]}, "top_over_the_lowest_form_eV": {"r²SCAN": 0.08}}], "lowest_route_in_any_direction": {"hops_in_a_repeat": 2, "repeat_A": 10.98, "highest_hop": 1, "migration_barrier_eV": {"r²SCAN": 0.08, "PBEsol": 0.04, "RPBE": 0.05}}}], "structures": {"of": "the W vacancy, at the interface, relaxed in r²SCAN", "cell_A": [[7.3182, 2.5874, 0.0], [-1.8296, 12.9369, 0.0], [-1.0014, -1.0254, 21.429]], "interface_at_z_A": 10.71, "symbols": "Ti Ti Ti Ti Ti Ti Ti Ti Ti Ti Ti Ti Ti N N N N N N N N N N N N N W W W W W W W W W W W W W W N N N N N N N N N N N N N Ti Ti Ti Ti Ti Ti Ti Ti Ti Ti Ti Ti Ti N N N N N N N N N N N N N Ti Ti Ti Ti Ti Ti Ti Ti Ti Ti Ti Ti Ti N N N N N N N N N N N N N W W W W W W W W W W W W W W W W W W W W W W W W W W W W W W W W W W W W W W W W W W W W W W W W W W W W W W W W W W W W W W W W W W W W", "lowest_form_A": [[2.37, 3.55, 17.48], [4.05, 0.95, 17.67], [-0.59, 3.53, 17.45], [1.04, 0.9, 17.59], [0.82, 11.27, 17.5], [2.34, 8.73, 17.38], [5.38, 3.43, 17.73], [-2.15, 11.24, 17.52], [-0.59, 8.7, 17.43], [0.89, 6.17, 17.42], [3.78, 11.28, 17.46], [5.28, 8.75, 17.4], [3.82, 6.14, 17.43], [0.68, 2.84, 18.88], [0.8, 12.8, 18.81], [5.16, 5.41, 18.86], [-0.23, -0.15, 18.84], [-0.63, 10.28, 18.65], [0.98, 7.9, 18.76], [3.52, 2.85, 18.96], [3.75, 12.8, 18.76], [-2.06, 7.8, 18.64], [-0.55, 5.39, 18.8], [2.31, 10.33, 18.61], [3.89, 7.94, 18.78], [2.3, 5.41, 18.82], [0.14, 1.27, 20.3], [2.03, 3.8, 20.24], [0.93, 6.33, 20.18], [-0.01, 8.99, 20.29], [-0.68, 11.68, 20.14], [4.75, 3.86, 20.36], [3.75, 6.35, 20.19], [2.67, 8.92, 20.18], [1.97, 11.6, 20.2], [2.92, 1.26, 20.31], [-0.76, 3.79, 20.21], [-1.88, 6.33, 20.17], [4.62, 11.54, 20.3], [3.88, 14.3, 20.14], [3.62, 13.09, 11.39], [5.3, 10.43, 11.33], [0.61, 13.04, 11.39], [2.3, 10.42, 11.33], [3.93, 7.81, 11.32], [5.36, 5.2, 11.38], [-0.69, 10.49, 11.31], [0.96, 7.87, 11.28], [2.45, 5.2, 11.36], [3.88, 2.64, 11.42], [-0.45, 5.21, 11.34], [0.96, 2.61, 11.4], [-0.51, 0.07, 11.41], [5.44, 1.8, 12.67], [5.15, 12.13, 12.47], [2.49, 1.77, 12.71], [2.25, 12.14, 12.53], [3.8, 9.64, 12.47], [5.34, 6.94, 12.62], [-0.75, 12.16, 12.67], [0.79, 9.59, 12.56], [2.38, 6.99, 12.58], [3.91, 4.35, 12.68], [-0.55, 6.95, 12.56], [0.96, 4.35, 12.65], [-0.45, 1.76, 12.7], [2.16, 13.86, 13.85], [3.74, 11.29, 13.76], [1.02, 0.92, 13.88], [0.78, 11.29, 13.79], [2.34, 8.7, 13.74], [3.86, 6.1, 13.81], [-2.2, 11.27, 13.82], [-0.64, 8.69, 13.76], [0.94, 6.1, 13.79], [2.45, 3.5, 13.86], [5.29, 8.69, 13.75], [-0.51, 3.5, 13.84], [5.39, 3.51, 13.89], [3.93, 2.65, 15.16], [3.66, 13.0, 15.06], [0.98, 2.64, 15.09], [0.71, 12.99, 15.09], [2.28, 10.39, 15.0], [3.84, 7.82, 15.02], [-0.43, 0.07, 15.14], [-0.68, 10.4, 15.03], [0.88, 7.82, 15.02], [2.39, 5.24, 15.06], [5.25, 10.41, 15.0], [-0.54, 5.24, 15.05], [5.34, 5.22, 15.09], [2.49, 1.76, 16.4], [2.24, 12.14, 16.3], [-0.49, 1.76, 16.41], [-0.72, 12.12, 16.32], [0.84, 9.56, 16.21], [2.37, 6.98, 16.23], [5.45, 1.77, 16.38], [-2.12, 9.54, 16.24], [-0.58, 6.98, 16.21], [0.91, 4.39, 16.3], [3.79, 9.57, 16.2], [5.3, 6.98, 16.26], [3.9, 4.36, 16.37], [0.21, 1.01, 1.1], [2.03, 3.6, 1.09], [1.06, 6.16, 1.05], [0.15, 8.73, 1.03], [-0.77, 11.37, 1.0], [4.78, 3.6, 1.12], [3.82, 6.18, 1.07], [2.88, 8.73, 1.03], [1.98, 11.35, 1.0], [2.93, 1.0, 1.08], [6.59, 6.2, 1.11], [5.62, 8.75, 1.03], [4.72, 11.33, 1.01], [3.84, 13.96, 1.04], [2.93, 12.64, 3.3], [6.6, 2.29, 3.31], [5.67, 4.89, 3.33], [4.72, 7.48, 3.31], [3.81, 10.06, 3.29], [0.19, 12.64, 3.3], [1.1, 2.3, 3.33], [0.16, 4.89, 3.31], [-0.77, 7.47, 3.29], [5.66, 12.64, 3.28], [3.85, 2.3, 3.32], [2.91, 4.89, 3.32], [1.98, 7.47, 3.3], [1.08, 10.06, 3.28], [2.01, 11.35, 5.54], [3.85, 13.93, 5.54], [4.76, 3.6, 5.54], [3.82, 6.19, 5.54], [2.91, 8.78, 5.56], [-0.73, 11.35, 5.53], [0.19, 1.01, 5.54], [-0.74, 3.6, 5.55], [5.64, 8.76, 5.54], [4.74, 11.34, 5.56], [2.94, 1.0, 5.55], [2.01, 3.6, 5.54], [1.08, 6.18, 5.54], [0.16, 8.76, 5.52], [1.07, 10.04, 7.77], [2.96, 12.66, 7.85], [3.91, 2.34, 7.77], [2.95, 4.88, 7.8], [1.96, 7.44, 7.79], [-1.66, 10.06, 7.78], [6.65, 2.34, 7.78], [5.72, 4.9, 7.79], [4.72, 7.46, 7.81], [3.8, 10.05, 7.84], [0.24, 12.68, 7.79], [1.17, 2.32, 7.78], [0.18, 4.87, 7.81], [-0.8, 7.44, 7.78], [2.57, 8.73, 10.02], [2.06, 13.83, 10.12], [2.4, 3.44, 10.08], [1.06, 6.1, 10.03], [-0.56, 8.64, 10.12], [5.06, 13.81, 10.12], [5.3, 3.46, 10.09], [3.92, 6.05, 10.04], [0.88, 11.22, 10.14], [0.9, 0.86, 10.1], [-0.5, 3.46, 10.07], [5.46, 8.71, 10.08]], "top_of_the_easiest_route_A": [[2.37, 3.55, 17.48], [4.05, 0.95, 17.67], [-0.59, 3.53, 17.45], [1.04, 0.9, 17.59], [0.82, 11.27, 17.5], [2.34, 8.73, 17.38], [5.38, 3.43, 17.73], [-2.15, 11.24, 17.52], [-0.59, 8.7, 17.43], [0.89, 6.17, 17.42], [3.78, 11.28, 17.46], [5.28, 8.75, 17.4], [3.82, 6.14, 17.43], [0.68, 2.84, 18.88], [0.8, 12.8, 18.81], [5.16, 5.41, 18.86], [-0.23, -0.15, 18.84], [-0.63, 10.28, 18.65], [0.98, 7.9, 18.76], [3.52, 2.85, 18.96], [3.75, 12.8, 18.76], [-2.06, 7.8, 18.64], [-0.55, 5.39, 18.8], [2.31, 10.33, 18.61], [3.89, 7.94, 18.78], [2.3, 5.41, 18.82], [0.14, 1.27, 20.3], [2.03, 3.8, 20.24], [0.93, 6.33, 20.18], [-0.01, 8.99, 20.29], [-0.68, 11.68, 20.14], [4.75, 3.86, 20.36], [3.75, 6.35, 20.19], [2.67, 8.92, 20.18], [1.97, 11.6, 20.2], [2.92, 1.26, 20.31], [-0.76, 3.79, 20.21], [-1.88, 6.33, 20.17], [4.62, 11.54, 20.3], [3.88, 14.3, 20.14], [3.62, 13.02, 11.28], [5.38, 10.43, 11.32], [0.6, 13.11, 11.48], [2.32, 10.53, 11.27], [3.97, 7.82, 11.33], [5.36, 5.21, 11.4], [-0.68, 10.46, 11.32], [1.02, 7.85, 11.31], [2.46, 5.24, 11.39], [3.88, 2.72, 11.46], [-0.44, 5.22, 11.36], [0.95, 2.64, 11.4], [-0.51, 0.08, 11.37], [5.4, 1.79, 12.58], [5.18, 12.16, 12.6], [2.52, 1.81, 12.66], [2.24, 12.17, 12.61], [3.81, 9.61, 12.53], [5.36, 6.96, 12.64], [-0.76, 12.13, 12.6], [0.84, 9.67, 12.47], [2.42, 6.99, 12.62], [3.92, 4.38, 12.69], [-0.53, 7.0, 12.6], [0.97, 4.36, 12.67], [-0.44, 1.76, 12.69], [2.17, 13.88, 13.85], [3.74, 11.29, 13.79], [1.03, 0.92, 13.86], [0.77, 11.3, 13.79], [2.36, 8.72, 13.75], [3.88, 6.12, 13.83], [-2.21, 11.28, 13.82], [-0.59, 8.72, 13.75], [0.93, 6.11, 13.78], [2.45, 3.52, 13.88], [5.32, 8.7, 13.77], [-0.5, 3.5, 13.85], [5.39, 3.5, 13.86], [3.94, 2.64, 15.16], [3.67, 13.0, 15.06], [0.98, 2.65, 15.1], [0.7, 13.01, 15.1], [2.3, 10.41, 14.99], [3.86, 7.83, 15.04], [-0.43, 0.05, 15.12], [-0.66, 10.4, 15.03], [0.9, 7.84, 15.01], [2.39, 5.26, 15.06], [5.25, 10.43, 15.0], [-0.53, 5.24, 15.07], [5.35, 5.23, 15.1], [2.49, 1.77, 16.4], [2.24, 12.15, 16.29], [-0.49, 1.75, 16.4], [-0.72, 12.13, 16.32], [0.85, 9.57, 16.21], [2.37, 6.99, 16.23], [5.45, 1.77, 16.38], [-2.11, 9.55, 16.24], [-0.58, 6.99, 16.21], [0.92, 4.39, 16.3], [3.8, 9.58, 16.2], [5.3, 6.98, 16.27], [3.9, 4.36, 16.36], [0.2, 1.01, 1.1], [2.02, 3.6, 1.09], [1.06, 6.16, 1.05], [0.14, 8.72, 1.02], [-0.78, 11.37, 1.0], [4.77, 3.59, 1.12], [3.81, 6.17, 1.07], [2.88, 8.72, 1.03], [1.97, 11.35, 0.99], [2.92, 1.0, 1.08], [6.58, 6.19, 1.11], [5.62, 8.74, 1.03], [4.71, 11.32, 1.0], [3.82, 13.95, 1.04], [2.91, 12.63, 3.28], [6.57, 2.29, 3.3], [5.64, 4.88, 3.33], [4.71, 7.46, 3.31], [3.79, 10.04, 3.28], [0.17, 12.63, 3.29], [1.08, 2.29, 3.33], [0.14, 4.88, 3.32], [-0.78, 7.45, 3.28], [5.65, 12.63, 3.27], [3.83, 2.29, 3.32], [2.89, 4.88, 3.33], [1.96, 7.46, 3.3], [1.05, 10.04, 3.27], [1.98, 11.32, 5.52], [3.83, 13.93, 5.51], [4.73, 3.57, 5.58], [3.8, 6.16, 5.55], [2.87, 8.73, 5.52], [-0.76, 11.33, 5.5], [0.16, 0.99, 5.54], [-0.77, 3.58, 5.55], [5.63, 8.74, 5.52], [4.74, 11.32, 5.5], [2.91, 0.99, 5.54], [2.0, 3.58, 5.56], [1.05, 6.16, 5.55], [0.15, 8.75, 5.55], [1.04, 10.08, 7.86], [2.99, 12.66, 7.67], [3.87, 2.21, 7.9], [2.93, 4.85, 7.82], [1.93, 7.44, 7.81], [-1.67, 10.03, 7.75], [6.6, 2.29, 7.82], [5.69, 4.87, 7.8], [4.7, 7.43, 7.8], [3.76, 9.99, 7.72], [0.16, 12.59, 7.76], [1.12, 2.31, 7.79], [0.15, 4.86, 7.8], [-0.82, 7.42, 7.78], [2.56, 8.73, 10.09], [3.93, 11.16, 10.03], [1.66, 12.66, 9.86], [2.39, 3.49, 10.12], [1.05, 6.07, 10.04], [-0.37, 8.73, 10.04], [5.16, 13.75, 10.18], [5.27, 3.48, 10.12], [3.93, 6.06, 10.06], [0.92, 0.91, 10.1], [-0.54, 3.46, 10.07], [5.5, 8.68, 10.02]]}, "notes_on_the_results": {"doubts": ["For the W interstitial, at the interface: in this narrow cell it can travel through its periodic image, by a closed row of displaced atoms or by leaving a part of itself behind, which is no lone defect's route. Such forms, and the hops whose proposed paths do so, were set aside, though one such form lies 0.38 eV lower in r²SCAN, at the relaxations' settings. "]}, "run_times": ["search for forms and paths on the learned potential PET-MAD, 4 runs (129 to 175 atoms): 25 to 6,743 s each on 16 vCPUs (AMD EPYC).", "r²SCAN relaxations of forms, paths and saddles in the DFT code, 47 runs (127 to 175 atoms): 221 to 17,535 s each on 8 vCPUs (AMD EPYC, AMD EPYC 9755, Intel Xeon, Intel Xeon 6975P-C).", "search for forms and paths on the learned potential PET-MAD, 23 runs (127 to 175 atoms): 2 to 5,157 s each on 8 vCPUs (AMD EPYC, AMD EPYC 9755, Intel Xeon).", "r²SCAN single point, with a search for lower electronic states, in the DFT code, 24 runs (129 to 175 atoms): 33 to 69 s each on one H100.", "PBEsol stresses of the perfect crystal, for its lattice, in the DFT code (1 atoms): 4 s on 16 vCPUs (AMD EPYC).", "PBEsol single point, with a search for lower electronic states, in the DFT code, 10 runs (127 to 175 atoms): 15 to 40 s each on one H100.", "RPBE stresses of the perfect crystal, for its lattice, in the DFT code (1 atoms): 5 s on 16 vCPUs (AMD EPYC).", "RPBE single point, with a search for lower electronic states, in the DFT code, 10 runs (127 to 175 atoms): 15 to 41 s each on one H100.", "r²SCAN relaxations of forms, paths and saddles in the DFT code (175 atoms): 5,989 s on 16 vCPUs (AMD EPYC).", "r²SCAN single point, with a search for lower electronic states, in the DFT code, 4 runs (127 to 174 atoms): 683 to 3,331 s each on 16 vCPUs (Intel Xeon, Intel Xeon 6975P-C).", "PBEsol single point, with a search for lower electronic states, in the DFT code, 2 runs (128 to 174 atoms): 151 to 783 s each on 16 vCPUs (AMD EPYC 9755, Intel Xeon).", "RPBE single point, with a search for lower electronic states, in the DFT code, 2 runs (128 to 174 atoms): 161 to 535 s each on 16 vCPUs (Intel Xeon).", "r²SCAN relaxations of forms, paths and saddles in the DFT code (129 atoms): 42 s on one H100."]}